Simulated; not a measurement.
{"property": "local vibrational modes of a defect", "host": "4H-SiC", "formula": "SiC", "defect": "Si on a site of C paired with Ti on a site of Si", "symbol": "Si_C–Ti_Si", "charge": "0", "space_group_of_the_host": "P6_3mc", "series": ["Local modes of Si on a site of C paired with another defect, in 4H-SiC", "Local modes of Si_C–Ti_Si in 4H-SiC, by charge", "Local modes of Si_C–Ti_Si(0) across hosts"], "method": "Every value is calculated by DFT, and not measured, in the plane-wave PAW program VASP 6.6.1, and is in the meta-GGA r²SCAN unless it's under another method's name. The cell has 96 sites, on the lattice of r²SCAN in our DFT code, with one mean-value k-point, a cutoff of 500 eV and the PAW files C_GW_new, Si and Ti_sv_GW. Each run began with a rough one in PBEsol. The form and spin that it starts from were the lowest at this charge in HSE06, in a search of many sites, shapes and spins in our DFT code, on an earlier build, in which this charge is stable for some Fermi levels. That leaves out states whose carrier spreads into the host's bands. Such a search misses a lower form in about 4% of cases. r²SCAN relaxed that start, and moved the light atom (Si#1) by ±0.02 Å along three axes. The other force constants began as the perfect supercell's in r²SCAN, with guessed springs for new bonds. Those that a local mode needs were then calculated, by further moves along it, until at least 95% of it lay along calculated moves. That analysis is by our own code. To compare methods, the screened hybrid HSE06 and the GGAs PBEsol and RPBE were each set to relax the defect in that cell, and to move one light atom there along its stiffest axis. All keep that one lattice. Each method's own would change its values. There is no dispersion term, spin–orbit coupling, temperature or zero-point expansion of the lattice.", "lab_check": "For modes of heavier atoms, r²SCAN passed a check against 45 measured lines in semiconductors, with none in an oxide. It found no mode for one. Its harmonic values of the rest were 2.0% off on average and 9% at worst, and its changes between defects in one host were 8% off, with the right sign in 269 of the 270 that were over 3%. HSE06 was about 2% off, and PBEsol and RPBE 3 to 4% too low. Over both H and heavier atoms, 45 isotope shifts were 4.6% off. Most of the measured lines were read in abstracts, reviews and tables, and no mode in a gap of the host's bands was among them.", "known_error": "In 95 defects in oxides, nitrides and other crystals with wide gaps, a cell of about twice this size changed local modes by 0.5% on average and 2.6% at most, but for one that relaxed otherwise. A 2×2×2 k-mesh changed those of about 120 defects by 0.2% on average and 3% at most. Harder PAW files at 950 eV changed 115 defects' modes by 0.5% on average and 7% at most. Moving every atom changed three defects' by at most 0.2%. A mode near a band's edge can count as local in one cell and not in another, and one can be missed if it's weakly localised, above all in a gap, or if it lies mostly on a displaced neighbour. Under 1,000 cm⁻¹ HSE06's values, which come from its forces, are now and then rough. ", "definitions": "A local mode here lies outside the perfect crystal's phonon bands (over 1% above their top, or in a gap and 2.5% clear of them), and has at least 30% of its kinetic energy on the light atoms and their neighbours. The defect's other atoms may have modes of their own, which are given apart, and only where they were calculated and lie over 2% above the bands. The point group is that of the atoms within about 3 Å of the defect, to 0.05 Å. Modes that it makes degenerate are given as one, at their mean, since the cell's shape and its k-points can split them, and can lower the point group too. Wavenumbers are harmonic unless they're called anharmonic, and are for each element's commonest isotope. Whether a mode shows in infrared absorption or Raman scattering isn't calculated. A light atom's force constants and own wavenumbers are with every other atom held, along its three principal axes, and aren't lines of a spectrum. Its quartiles are those of the wavenumbers among which its kinetic energy along that axis is shared once all atoms move. Inside the host's bands these are rough, since they rest mostly on the perfect crystal's force constants, and are no sharp lines. A small v is a vacancy.", "structure_in_r²SCAN": {"shape": "One Si lies on a 4-fold site of C, with 3 Si at 2.17 to 2.18 Å and 1 Ti at 2.35 Å. One Ti lies 0.74 Å from a 4-fold site of Si, with 4 C at 1.99 to 2.32 Å and 4 Si at 2.35 to 2.63 Å. Those two atoms are 2.35 Å apart.", "point_group": "C3v", "atoms_Å": {"Si#1": "0.000 0.000 0.000", "Si#2": "1.698 -0.980 0.938", "Si#3": "0.000 1.961 0.940", "Si#4": "-1.701 -0.981 0.936", "Ti#5": "-0.003 -0.001 -2.354"}, "largest_force_left_eV/Å": 0.005}, "electrons_in_r²SCAN": {"net_spin_μB": 0, "least_gap_within_one_spin_at_the_k_point_eV": 2.2, "energies_of_other_net_spins_above_it_unrelaxed_eV": {"2 μB": 1.87}}, "top_of_the_host's_phonon_bands_in_r²SCAN": "956 cm⁻¹, from the force constants of a perfect cell of 160 sites. Those lack the long-range field of the longest longitudinal optical waves, which may lie higher, or in a gap. Without that field a gap among the optical bands can also close, and a mode in it then isn't listed.", "local_modes": "In r²SCAN none was found about Si#1, whose motion is shared among the host's own modes, or only weakly localised.", "light_atoms_in_r²SCAN": [{"atom": "Si#1", "neighbours_Å": {"Si#2": 2.173, "Si#3": 2.175, "Si#4": 2.175, "Ti#5": 2.354}, "principal_axes": [{"axis": "0.38 0.11 0.92", "force_constant_eV/Å²": 23.2, "own_wavenumber_cm⁻¹": 475, "quartiles_cm⁻¹": [250, 470, 600]}, {"axis": "0.06 0.99 -0.14", "force_constant_eV/Å²": 23.0, "own_wavenumber_cm⁻¹": 473, "quartiles_cm⁻¹": [230, 420, 630]}, {"axis": "0.92 -0.11 -0.36", "force_constant_eV/Å²": 22.8, "own_wavenumber_cm⁻¹": 471, "quartiles_cm⁻¹": [250, 430, 630]}]}], "own_wavenumber_of_Si#1_along_its_stiffest_axis": {"by_method_cm⁻¹": {"r²SCAN": 475, "HSE06": 475, "PBEsol": 458, "RPBE": 466}, "methods'_range_as_%_of_their_mean": 3.7}, "bonds_by_method_Å": {"mean from Si#1 to Si#2, Si#3 and Si#4": {"r²SCAN": 2.174, "HSE06": 2.177, "PBEsol": 2.188, "RPBE": 2.182}}, "host_crystal": {"primitive_cell_Å": ["3.0779 0.0000 0.0000", "-1.5390 2.6655 0.0000", "0.0000 0.0000 10.0772"], "supercell_matrices": {"96 sites": [[4, 2, 0], [-2, 2, 0], [1, 2, 1]]}}, "run_times": ["r²SCAN relaxation, force constants and local modes, in VASP, in the small cell (96 atoms): 2,099 s on 16 vCPUs (Intel Xeon).", "HSE06 relaxation and displacements, in VASP, in the small cell (96 atoms): 1,013 s on 32 vCPUs (AMD EPYC).", "PBEsol relaxation and displacements, in VASP, in the small cell (96 atoms): 238 s on 16 vCPUs (AMD EPYC).", "RPBE relaxation and displacements, in VASP, in the small cell (96 atoms): 310 s on 16 vCPUs (AMD EPYC).", "r²SCAN single point at another spin, in VASP, in the small cell (96 atoms): 151 s on 16 vCPUs (Intel Xeon)."]}